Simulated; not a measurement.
{"formula": "La3Y13O24", "space_group": "P1", "property": "dielectric response", "method": {"name": "r²SCAN perturbation theory, at 0 K", "program": "dft", "known_error": "In our tests against measurements, in r²SCAN, electronic permittivities of main-group and closed-shell compounds were typically 4% too high (65 crystals), and static ones under 20 were 4% off (85, mostly measured at room temperature)."}, "notes": ["The indices and the reflectance, at normal incidence, hold well below the gap and above the vibrations, and the polarisability is by Clausius and Mossotti's relation. A single permittivity is a mean over directions, and the single index and the reflectance follow from the mean electronic permittivity. The principal indices are listed lowest first, and the birefringence is their spread.", "Tensors have x along a and y in the plane of a and b, and a Born tensor is that of the atom at its site's listed position, with a row for each direction of the field. An element's sites are numbered in the structure's order.", "The listed frequencies are harmonic, at Γ and transverse, with each degenerate set given once. Stability away from Γ wasn't calculated.", "The static permittivity is for a cell that keeps its shape, so it leaves out any part from a piezoelectric strain.", "The remaining notes are on the crystal's structure and ground state.", "The gap in r²SCAN is typically 20 to 30% too narrow, by our tests."], "values": {"static_permittivity": 13.7, "electronic_permittivity": 3.82, "ionic_permittivity": 9.93, "refractive_index": 1.95, "principal_refractive_indices": [1.952, 1.954, 1.954], "birefringence": 0.002, "reflectance_below_the_gap": 0.104, "electronic_polarisability_Å3_per_formula_unit": 71.9, "static_permittivity_tensor": [[13.6, 0, 0], [0, 13.8, 0], [0, 0, 13.8]], "electronic_permittivity_tensor": [[3.81, 0, 0], [0, 3.82, 0], [0, 0, 3.82]], "born_charges_e": [{"site": "La1", "mean": 3.97, "tensor": [[3.67, -0.22, 0.08], [-0.17, 4.18, 0.32], [0.09, 0.34, 4.05]]}, {"site": "La2", "mean": 3.95, "tensor": [[3.62, 0.02, -0.21], [0.04, 4.42, -0.2], [-0.16, -0.16, 3.81]]}, {"site": "La3", "mean": 3.98, "tensor": [[3.72, 0.17, 0.18], [0.12, 3.79, -0.09], [0.12, -0.07, 4.42]]}, {"site": "Y1", "mean": 3.63, "tensor": [[3.82, 0.22, 0.18], [0.27, 3.54, 0.16], [0.16, 0.16, 3.51]]}, {"site": "Y2", "mean": 3.63, "tensor": [[3.87, 0.07, -0.28], [0.05, 3.32, -0.14], [-0.3, -0.16, 3.7]]}, {"site": "Y3", "mean": 3.63, "tensor": [[3.85, -0.26, 0.09], [-0.27, 3.7, -0.08], [0.14, -0.08, 3.33]]}, {"site": "Y4", "mean": 3.78, "tensor": [[4.08, -0.26, -0.38], [-0.14, 3.88, -0.56], [-0.39, -0.57, 3.39]]}, {"site": "Y5", "mean": 3.79, "tensor": [[4.1, 0.46, -0.02], [0.41, 3.02, 0.08], [0.09, 0.07, 4.25]]}, {"site": "Y6", "mean": 3.61, "tensor": [[3.88, -0.3, 0.17], [-0.27, 3.63, -0.1], [0.17, -0.14, 3.34]]}, {"site": "Y7", "mean": 3.62, "tensor": [[3.87, -0.01, -0.33], [-0.05, 3.34, -0.02], [-0.31, -0.03, 3.64]]}, {"site": "Y8", "mean": 3.62, "tensor": [[3.92, 0.28, 0.17], [0.25, 3.46, 0.25], [0.15, 0.21, 3.47]]}, {"site": "Y9", "mean": 3.62, "tensor": [[3.4, 0.1, -0.16], [0.09, 3.94, -0.22], [-0.08, -0.22, 3.51]]}, {"site": "Y10", "mean": 3.61, "tensor": [[3.38, -0.18, -0.01], [-0.14, 3.75, 0.32], [-0.08, 0.35, 3.7]]}, {"site": "Y11", "mean": 3.61, "tensor": [[3.34, 0.08, 0.14], [0.03, 3.43, -0.17], [0.14, -0.15, 4.06]]}, {"site": "Y12", "mean": 3.75, "tensor": [[2.85, 0.01, 0], [0.01, 4.19, 0.02], [0, -0.03, 4.2]]}, {"site": "Y13", "mean": 3.79, "tensor": [[4.09, -0.21, 0.4], [-0.27, 4.01, 0.5], [0.32, 0.49, 3.28]]}, {"site": "O1", "mean": -2.45, "tensor": [[-2.39, -0.22, -0.1], [-0.21, -2.53, -0.12], [-0.11, -0.23, -2.44]]}, {"site": "O2", "mean": -2.46, "tensor": [[-2.21, -0.02, -0.01], [0.04, -2.46, 0.27], [-0.08, 0.31, -2.71]]}, {"site": "O3", "mean": -2.54, "tensor": [[-2.46, -0.03, 0.3], [-0.01, -2.3, 0.09], [0.26, 0.02, -2.84]]}, {"site": "O4", "mean": -2.53, "tensor": [[-2.77, -0.26, 0.04], [-0.17, -2.46, 0.02], [0.01, 0.04, -2.36]]}, {"site": "O5", "mean": -2.6, "tensor": [[-2.62, 0.27, 0.06], [0.31, -2.8, -0.27], [0.07, -0.25, -2.38]]}, {"site": "O6", "mean": -2.56, "tensor": [[-2.47, 0.28, -0.11], [0.26, -2.82, 0.28], [-0.12, 0.22, -2.38]]}, {"site": "O7", "mean": -2.44, "tensor": [[-2.21, 0.03, 0], [0.06, -2.39, -0.27], [0.08, -0.24, -2.73]]}, {"site": "O8", "mean": -2.53, "tensor": [[-2.49, -0.09, -0.27], [-0.14, -2.24, -0.08], [-0.33, -0.04, -2.87]]}, {"site": "O9", "mean": -2.44, "tensor": [[-2.28, 0, 0.01], [-0.09, -2.82, -0.01], [0, 0.03, -2.21]]}, {"site": "O10", "mean": -2.45, "tensor": [[-2.17, -0.01, 0.03], [-0.1, -2.88, -0.05], [0.01, -0.01, -2.29]]}, {"site": "O11", "mean": -2.49, "tensor": [[-2.51, -0.05, -0.21], [-0.1, -2.22, -0.04], [-0.27, 0.03, -2.76]]}, {"site": "O12", "mean": -2.44, "tensor": [[-2.24, 0.02, -0.01], [0.06, -2.4, -0.28], [0.08, -0.22, -2.67]]}, {"site": "O13", "mean": -2.43, "tensor": [[-2.42, 0.22, -0.13], [0.23, -2.6, 0.23], [-0.08, 0.13, -2.25]]}, {"site": "O14", "mean": -2.44, "tensor": [[-2.71, -0.31, 0.07], [-0.22, -2.27, -0.02], [0, -0.04, -2.32]]}, {"site": "O15", "mean": -2.44, "tensor": [[-2.4, 0.2, 0.05], [0.31, -2.59, -0.25], [0.03, -0.19, -2.33]]}, {"site": "O16", "mean": -2.45, "tensor": [[-2.42, 0, 0.24], [-0.06, -2.15, 0.11], [0.24, 0.02, -2.76]]}, {"site": "O17", "mean": -2.53, "tensor": [[-2.48, -0.23, -0.21], [-0.21, -2.67, -0.37], [-0.21, -0.4, -2.44]]}, {"site": "O18", "mean": -2.42, "tensor": [[-2.24, -0.02, -0.03], [0.04, -2.35, 0.22], [-0.09, 0.27, -2.67]]}, {"site": "O19", "mean": -2.53, "tensor": [[-2.77, 0.21, 0.21], [0.12, -2.43, -0.03], [0.16, -0.03, -2.4]]}, {"site": "O20", "mean": -2.49, "tensor": [[-2.76, 0.11, -0.3], [0.1, -2.35, -0.01], [-0.21, -0.03, -2.36]]}, {"site": "O21", "mean": -2.53, "tensor": [[-2.48, -0.17, 0.21], [-0.2, -2.67, 0.3], [0.29, 0.31, -2.42]]}, {"site": "O22", "mean": -2.51, "tensor": [[-2.53, -0.17, 0.14], [-0.19, -2.61, 0.18], [0.2, 0.26, -2.4]]}, {"site": "O23", "mean": -2.46, "tensor": [[-2.71, 0.06, -0.27], [0.07, -2.32, 0.03], [-0.15, 0.04, -2.36]]}, {"site": "O24", "mean": -2.43, "tensor": [[-2.72, 0.2, 0.22], [0.11, -2.26, 0.02], [0.17, 0.01, -2.31]]}], "infrared_active_frequencies_cm-1": [96, 100, 101, 106, 109, 113, 115, 123, 124, 126, 128, 130, 146, 147, 147, 149, 154, 156, 157, 160, 162, 165, 169, 172, 174, 180, 184, 184, 189, 190, 208, 211, 215, 219, 221, 223, 224, 227, 230, 230, 232, 238, 269, 274, 277, 277, 284, 284, 291, 295, 295, 297, 299, 301, 302, 303, 305, 306, 308, 310, 311, 314, 316, 322, 324, 328, 330, 331, 334, 337, 338, 338, 339, 343, 345, 354, 355, 359, 360, 367, 369, 371, 376, 379, 382, 386, 396, 398, 404, 412, 414, 418, 420, 425, 428, 435, 438, 440, 448, 457, 458, 466, 501, 512, 516, 518, 541, 543, 544, 549, 552, 555, 571, 572, 575, 578, 580], "permittivity_that_each_adds": [0.01, 0.0, 0.01, 0.01, 0.01, 0.0, 0.01, 0.0, 0.01, 0.0, 0.0, 0.0, 0.02, 0.03, 0.02, 0.03, 0.0, 0.01, 0.01, 0.02, 0.04, 0.01, 0.02, 0.01, 0.02, 0.02, 0.0, 0.02, 0.01, 0.0, 0.08, 0.04, 0.01, 0.03, 0.07, 0.02, 0.05, 0.02, 0.03, 0.0, 0.0, 0.01, 0.44, 1.03, 0.75, 0.18, 0.15, 0.2, 0.62, 0.3, 0.65, 0.11, 0.44, 0.05, 0.03, 0.17, 0.05, 0.12, 0.02, 0.03, 0.05, 0.17, 0.06, 0.05, 0.17, 0.15, 0.34, 0.28, 0.24, 0.19, 0.18, 0.4, 0.33, 0.62, 0.2, 0.05, 0.05, 0.01, 0.03, 0.02, 0.02, 0.01, 0.02, 0.02, 0.03, 0.03, 0.02, 0.0, 0.02, 0.0, 0.0, 0.0, 0.0, 0.01, 0.01, 0.01, 0.01, 0.01, 0.0, 0.0, 0.0, 0.0, 0.0, 0.0, 0.0, 0.0, 0.03, 0.03, 0.02, 0.0, 0.0, 0.0, 0.0, 0.0, 0.0, 0.0, 0.0], "other_optical_frequencies_cm-1": [], "highest_polar_longitudinal_frequency_cm-1": 605}, "structure": {"cell": {"a": 9.263, "b": 9.329, "c": 9.332, "alpha": 109.59, "beta": 109.28, "gamma": 109.35}, "sites": [["La", "1a", 0, 0, 0], ["La", "1a", 0.0277, 0.2178, 0.7434], ["La", "1a", 0.8031, 0.5248, 0.7754], ["Y", "1a", 0.0298, 0.7141, 0.2499], ["Y", "1a", 0.0654, 0.5035, 0.5595], ["Y", "1a", 0.251, 0.4723, 0.2846], ["Y", "1a", 0.2784, 0.2477, 0.5244], ["Y", "1a", 0.2828, 0.7508, 0.0289], ["Y", "1a", 0.315, 0.0319, 0.7738], ["Y", "1a", 0.4907, 0.9922, 0.4887], ["Y", "1a", 0.5254, 0.7843, 0.8089], ["Y", "1a", 0.5292, 0.2795, 0.3062], ["Y", "1a", 0.5603, 0.4986, 0.061], ["Y", "1a", 0.7414, 0.9621, 0.2731], ["Y", "1a", 0.7752, 0.7443, 0.5192], ["Y", "1a", 0.777, 0.2506, 0.036], ["O", "1a", 0.0053, 0.2168, 0.4729], ["O", "1a", 0.0113, 0.491, 0.3025], ["O", "1a", 0.0199, 0.2714, 0.0092], ["O", "1a", 0.0481, 0.9669, 0.7537], ["O", "1a", 0.0521, 0.4916, 0.7968], ["O", "1a", 0.0568, 0.7879, 0.05], ["O", "1a", 0.2348, 0.9761, 0.4935], ["O", "1a", 0.2585, 0.221, 0.2672], ["O", "1a", 0.2725, 0.7852, 0.7898], ["O", "1a", 0.2908, 0.716, 0.2663], ["O", "1a", 0.3218, 0.2912, 0.7936], ["O", "1a", 0.3216, 0.5208, 0.5624], ["O", "1a", 0.5067, 0.7047, 0.0151], ["O", "1a", 0.5075, 0.5187, 0.2849], ["O", "1a", 0.5156, 0.0172, 0.2525], ["O", "1a", 0.5337, 0.2354, 0.0565], ["O", "1a", 0.5392, 0.2655, 0.5557], ["O", "1a", 0.5539, 0.0152, 0.757], ["O", "1a", 0.7268, 0.7386, 0.744], ["O", "1a", 0.7357, 0.9749, 0.5239], ["O", "1a", 0.7688, 0.4758, 0.9984], ["O", "1a", 0.7748, 0.0185, 0.0664], ["O", "1a", 0.8069, 0.5049, 0.5045], ["O", "1a", 0.8188, 0.7588, 0.2952]], "relaxed_in": "r²SCAN", "starting_structure": "a guess, made by putting other elements into another crystal's structure, and relaxing or resizing it with learned potentials"}, "ground_state": {"method": "r²SCAN", "program": "dft", "energy_above_hull_meV_per_atom": 16, "magnetic_order": "none"}, "notes_on_the_results": {"notes": ["Of the 9.93 that the ions add to the mean permittivity, 1.03 comes from the vibration at 274 cm⁻¹ (kinetic energy 75% O and 20% Y). The lowest vibration that adds 0.1 or more is at 269 cm⁻¹ (85% O and 13% Y), and adds 0.44. The polar vibrations' mean frequency, weighted by what each adds and taken over inverse squares, is 291 cm⁻¹. That leaves out those under 147 cm⁻¹, which together add only 0.09.", "The lowest optical vibration's kinetic energy is 67% La and 26% Y, and the highest one's 96% O."]}, "run_times": {"this_property": ["r²SCAN DFPT Γ-point phonons, permittivity and Born charges with their ground state (40 atoms, 3×3×3 k-mesh, further k-points of its own for the field's response): 16 min on 16 vCPUs (Intel Xeon)."]}}